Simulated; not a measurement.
{"formula": "Rb2VS3", "space_group": "C2/m", "property": "Bader charges", "method": {"name": "r²SCAN+rVV10, with Bader's analysis of the density", "program": "our DFT code", "known_error": "In our tests on over 100 crystals, our DFT code's and VASP's mean charges of an element differed by 0.01 e in the median, and by about 0.3 e at most, in perchlorates, where our DFT code's match a calculation with all the electrons."}, "notes": ["A Bader charge is not an oxidation state: in a salt it's usually smaller, and in an alloy it also counts how the atoms share the space.", "Our own script averages the atoms' charges, and gives any maximum of the density on a bond between two like atoms of a non-metal or metalloid to those atoms."], "caution": "The crystal's structure or ground state is in some doubt; see the notes after the results.", "values": {"mean_charges_e": {"Rb": 0.83, "V": 1.5, "S": -1.05}, "mean_basin_volumes_Å3": {"Rb": 28.5, "V": 10.4, "S": 36.4}}, "structure": {"cell": {"a": 13.144, "b": 6.922, "c": 9.516, "beta": 125.24}, "sites": [["Rb", "4i", 0.0833, 0, 0.3583], ["Rb", "4i", 0.2946, 0, 0.1832], ["V", "4i", 0.3931, 0, 0.8341], ["S", "4g", 0, 0.2472, 0], ["S", "4i", 0.2086, 0, 0.7755], ["S", "4i", 0.3935, 0, 0.609]], "relaxed_in": "r²SCAN+rVV10", "starting_structure": "a guess, made by putting other elements into another crystal's structure, and relaxing or resizing it with learned potentials"}, "ground_state": {"method": "r²SCAN+rVV10", "program": "our DFT code", "energy_above_hull_meV_per_atom": 3, "magnetic_order": "none"}, "notes_on_the_results": {"notes": ["The remaining notes are on the crystal's structure and ground state.", "The crystal's relaxation began in space group P-1 with 12 atoms in the primitive cell, and ended within 0.03 Å of the higher symmetry of space group C2/m.", "At its size, the gap in r²SCAN+rVV10 is typically 20 to 40% too narrow, by our tests, and can be under half the real one."]}, "run_times": {"this_property": ["Our DFT code, r²SCAN+rVV10 single point with Bader charges (12 atoms, 120 k-points): 18 s on 16 vCPUs (Intel Xeon)."]}}